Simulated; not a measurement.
{"formula": "RuW2Se4", "space_group": "P-1", "property": "Bader charges", "method": {"name": "r²SCAN, with Bader's analysis of the density", "program": "our DFT code", "known_error": "In our tests on over 100 crystals, our DFT code's and VASP's mean charges of an element differed by 0.01 e in the median, and by about 0.3 e at most, in perchlorates, where our DFT code's match a calculation with all the electrons."}, "notes": ["Sites are numbered by element in the order of the structure's list, and are given only where an element's atoms differ by 0.05 e or more.", "A Bader charge is not an oxidation state: in a salt it's usually smaller, and in an alloy it also counts how the atoms share the space.", "Our own script averages the atoms' charges, and gives any maximum of the density on a bond between two like atoms of a non-metal or metalloid to those atoms.", "The values leave out spin–orbit coupling."], "structure": {"cell": {"a": 6.695, "b": 6.688, "c": 6.844, "alpha": 94.29, "beta": 92.15, "gamma": 94.02}, "sites": [["Ru", "2i", 0.0899, 0.4492, 0.2634], ["W", "2i", 0.0418, 0.2358, 0.9101], ["W", "2i", 0.2633, 0.5847, 0.9485], ["Se", "2i", 0.1276, 0.8717, 0.7701], ["Se", "2i", 0.217, 0.3774, 0.6194], ["Se", "2i", 0.2881, 0.7789, 0.2833], ["Se", "2i", 0.3703, 0.2677, 0.1213]], "relaxed_in": "r²SCAN", "starting_structure": "a guess, made by putting other elements into another crystal's structure, and relaxing or resizing it with learned potentials"}, "values": {"mean_charges_e": {"Ru": 0.18, "W": 1.09, "Se": -0.59}, "charges_of_unlike_sites_e": {"Se1": -0.63, "Se2": -0.57, "Se3": -0.52, "Se4": -0.64}, "mean_basin_volumes_Å3": {"Ru": 14.5, "W": 14.0, "Se": 27.4}}, "ground_state": {"method": "r²SCAN", "program": "our DFT code", "energy_above_hull_meV_per_atom": 0, "magnetic_order": "none"}, "notes_on_the_results": {"notes": ["The remaining notes are on the crystal's structure and ground state.", "At its size, the gap in r²SCAN is typically 20 to 40% too narrow, by our tests, and can be under half the real one."]}, "run_times": {"this_property": ["Our DFT code, r²SCAN single point with Bader charges (14 atoms, 128 k-points): 23 s on 16 vCPUs (AMD EPYC)."]}}